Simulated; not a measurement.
{"formula": "Tl(NO3)2", "space_group": "P1", "property": "Bader charges", "method": {"name": "r²SCAN, with Bader's analysis of the density", "program": "our DFT code", "known_error": "In our tests on over 100 crystals, our DFT code's and VASP's mean charges of an element differed by 0.01 e in the median, and by about 0.3 e at most, in perchlorates, where our DFT code's match a calculation with all the electrons."}, "notes": ["Sites are numbered by element in the order of the structure's list, and are given only where an element's atoms differ by 0.05 e or more.", "A Bader charge is not an oxidation state: in a salt it's usually smaller, and in an alloy it also counts how the atoms share the space.", "Our own script averages the atoms' charges, and gives any maximum of the density on a bond between two like atoms of a non-metal or metalloid to those atoms.", "The values leave out spin–orbit coupling.", "The remaining notes are on the crystal's structure and ground state.", "The gap in r²SCAN is typically 20 to 30% too narrow, by our tests."], "caution": "The crystal's structure or ground state is in some doubt; see the notes after the results.", "values": {"mean_charges_e": {"Tl": 1.33, "N": 0.89, "O": -0.52}, "charges_of_unlike_sites_e": {"Tl1": 1.76, "Tl2": 0.9, "O1": -0.55, "O2": -0.52, "O3": -0.54, "O4": -0.45, "O5": -0.52, "O6": -0.54, "O7": -0.48, "O8": -0.56, "O9": -0.49, "O10": -0.54, "O11": -0.49, "O12": -0.52}, "mean_basin_volumes_Å3": {"Tl": 23.8, "N": 5.7, "O": 15.4}}, "structure": {"cell": {"a": 5.044, "b": 7.698, "c": 7.822, "alpha": 82.26, "beta": 68.27, "gamma": 68.85}, "sites": [["Tl", "1a", 0, 0, 0], ["Tl", "1a", 0.5113, 0.4704, 0.4539], ["N", "1a", 0.4126, 0.6595, 0.8512], ["N", "1a", 0.3638, 0.2555, 0.1022], ["N", "1a", 1.0375, 0.1703, 0.6477], ["N", "1a", 0.8549, 0.8223, 0.3395], ["O", "1a", 0.2129, 0.1447, 0.7421], ["O", "1a", -0.0172, 0.9412, 0.318], ["O", "1a", 0.1863, 0.7429, 0.7988], ["O", "1a", 0.1394, 0.3939, 0.1358], ["O", "1a", 0.4405, 0.7412, 0.9713], ["O", "1a", 0.3791, 0.1022, 0.0553], ["O", "1a", 0.5936, 0.5084, 0.7886], ["O", "1a", 0.609, 0.2635, 0.1153], ["O", "1a", 0.8177, 1.116, 0.7134], ["O", "1a", 0.772, 0.8037, 0.2084], ["O", "1a", 0.8125, 0.7253, 0.4778], ["O", "1a", 1.0985, 0.2496, 0.4979]], "relaxed_in": "r²SCAN", "starting_structure": "a guess, made by putting other elements into another crystal's structure, and relaxing or resizing it with learned potentials"}, "ground_state": {"method": "r²SCAN", "program": "our DFT code", "energy_above_hull_meV_per_atom": 0, "magnetic_order": "none"}, "notes_on_the_results": {"notes": ["The basins leave out 3% of the cell, where the density is under 0.001 electrons per bohr³.", "The remaining notes are on the crystal's structure and ground state.", "The crystal's relaxation moved far from the starting structure."]}, "run_times": {"this_property": ["Our DFT code, r²SCAN single point with Bader charges (18 atoms, 168 k-points): 37 s on 16 vCPUs (Intel Xeon)."]}}